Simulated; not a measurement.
{"property": "nucleation of a metal on a surface: a small cluster, flat against heaped", "metal": "In", "atoms": 4, "substrate": "bare AlN(10-10)", "series": ["In clusters on bare AlN(10-10), by the number of atoms", "Clusters of 4 atoms on bare AlN(10-10), by the metal", "Clusters of 4 In atoms, by the substrate"], "slab": "The slab was cut from the bulk crystal, with 4 bilayers and a bare, relaxed back. The lowest 2 are held. Its cell has 96 atoms.", "method": "Plane-wave PAW DFT, with a dipole correction, a 2×2 k-mesh and 0.03 eV of Gaussian smearing, from which the energies are extrapolated to none. r²SCAN+rVV10 (cutoff 510 eV) chose the structures. PBEsol (510 eV) and rev-vdW-DF2 (510 eV) relaxed those again wherever they give a value, with no wider search. All are on r²SCAN+rVV10's lattice. HSE06+D3(BJ) (510 eV) gives single points on r²SCAN+rVV10's structures. In the DFT code each final energy had a search for lower electronic states with collinear spins, which doesn't try every magnetic order. There is no spin–orbit, zero-point or thermal term, and no vibrations were calculated. The free atom is in each method's lowest state, which needn't be the real atom's.", "search": "The learned potentials PET-MAD-S v1.6.0 and PET-OMat-S v1.0.0 (with D3) and a third one relaxed 470 random, grown and altered starts, and any that split or came within 4.3 Å of its periodic image was dropped. r²SCAN+rVV10 at 450 eV on a 1×1 k-mesh shifted off Γ began to relax 19 of their low structures, and went on with 8, of which 2 had the full settings. A potential also chose some of the relaxations' steps, but every structure here ends on DFT's own forces (at most 0.06 eV/Å, or 0.08 in the other relaxed methods).", "definitions": "A cluster is heaped if an atom sits on top of others, or stands over 1.2 Å above one and clearly further from the slab, so an upright one counts. Any other is called flat, and can be tilted, puckered or even three-dimensional. Either may be a saddle. One under which a bond of the slab has parted counts apart, as reacted. Reactions, alloying and defects weren't searched for. But for their difference, the energies are of the lower of flat and heaped, and a positive binding is a gain.", "known_errors": "This method missed our own marks against measurements. In r²SCAN+rVV10, dimers' binding on metals had a median error of 47% (0.09 eV; always guessing the measured median gives 34%), too strong in 6 of 14, with the right sign in 10 of 11 changes over 0.1 eV. Lone atoms' binding, nearly all on metals, had a median error of 26% (0.53 eV; always guessing the measured median gives 15%), too strong in 21 of 26, with the right sign in 48 of 62 changes over 0.1 eV. Whether the flat cluster of six is the lower gave the observed wetting in 50 of 59 pairs, and wrongly said 'wets' in 9 and 'does not wet' in 0, while guessing that metals alone are wetted gets 50. No nitride, silica or passivated face was among these. A search of twice the effort from another seed, on 25 random pairs of this sort, ended over 0.1 eV lower for 8 of 129 structures and as much higher for 1 (by at most 1.2 eV, or 11% of that one's binding against free atoms). It found 6 forms that the first hadn't, and missed 3. With a denser mesh (and a metal one layer thicker) or a wider sheet, the binding per atom of 12 clusters of four against free atoms moved by at most 0.09 eV (2%). Heaped less flat moved by at most 0.11 eV (10% of its mean size), but for one case whose new search missed the lowest heap, by 2.0 eV.", "doubts": ["Some of these results are doubtful; see the notes after them."], "energies_eV": {"heaped less flat, for the whole cluster (positive if flat is lower)": {"r²SCAN+rVV10": 0.77, "PBEsol": 0.71, "rev-vdW-DF2": 0.61, "HSE06+D3(BJ)": 0.76}, "binding per atom, against lone adatoms": {"r²SCAN+rVV10": 0.37, "PBEsol": 0.51, "rev-vdW-DF2": 0.37, "HSE06+D3(BJ)": 0.38}, "binding of the last atom, against a lone adatom": {"r²SCAN+rVV10": 0.65, "PBEsol": 0.9, "rev-vdW-DF2": 0.66}, "binding per atom, against free atoms": {"r²SCAN+rVV10": 2.56, "PBEsol": 2.56, "rev-vdW-DF2": 2.36, "HSE06+D3(BJ)": 2.61}, "binding against two clusters, of 2 and 2 atoms": {"r²SCAN+rVV10": 1.13, "PBEsol": 1.13, "rev-vdW-DF2": 1.05, "HSE06+D3(BJ)": 1.13}}, "agreement_on_the_sign": {"heaped less flat, for the whole cluster (positive if flat is lower)": "all 4 methods agree", "binding per atom, against lone adatoms": "all 4 methods agree"}, "structures_in_r²SCAN+rVV10": {"surface_cell_ang": [[10.56, 0.0], [-4.69, 8.77]], "flat": {"shape": "planar", "raised_atoms": 0, "distances_between_neighbours_ang": [3.0, 3.0, 3.15, 3.2], "each_atom's_nearest_in_the_slab_ang": ["N 2.29", "N 2.52, N 2.53", "N 2.29", "Al 2.86, Al 2.86"], "heights_over_the_clean_slab's_highest_atom_but_H_ang": [2.02, 2.08, 2.02, 2.41], "largest_move_of_a_slab_atom_but_H_ang": 0.23, "bader_charge_e": 0.34, "atoms'_Hirshfeld_moments_muB": [0.0, 0.0, 0.0, 0.0], "moment_of_the_cell_muB": 0.0, "highest_filled_and_lowest_empty_level_on_the_mesh_from_the_vacuum_eV": [-4.31, -3.62], "binding_within_the_cluster_lifted_off_and_frozen_eV": 4.41, "binding_of_that_frozen_cluster_to_the_slab_eV": 5.83, "distance_to_its_periodic_image_ang": 4.6, "atoms_from_its_middle_ang": ["In 0.46 2.55 -0.11", "In 1.69 -3.18 -0.05", "In -2.37 1.05 -0.11", "In 0.22 -0.42 0.28"], "nearest_slab_atoms_ang": ["N 0.85 1.68 -2.20", "N -1.87 0.23 -2.20", "N 0.53 -4.15 -2.07", "N 3.16 -2.75 -2.07", "Al -0.97 -1.38 -2.14", "Al 1.69 0.04 -2.14", "Al -3.35 2.97 -2.12", "Al -0.61 4.44 -2.12", "Al 1.56 -2.93 -3.01", "Al 1.97 2.94 -2.96", "Al -3.55 0.00 -2.96", "Al -0.79 1.48 -3.03"]}, "heaped": {"shape": "three-dimensional", "raised_atoms": 1, "distances_between_neighbours_ang": [2.88, 2.91, 3.07, 3.41], "each_atom's_nearest_in_the_slab_ang": ["Al 3.61", "N 2.31", "N 2.25", "N 2.40, Al 2.75"], "heights_over_the_clean_slab's_highest_atom_but_H_ang": [3.71, 1.98, 2.14, 2.28], "largest_move_of_a_slab_atom_but_H_ang": 0.33, "bader_charge_e": 0.56, "atoms'_Hirshfeld_moments_muB": [0.0, 0.0, 0.0, 0.0], "moment_of_the_cell_muB": 0.0, "highest_filled_and_lowest_empty_level_on_the_mesh_from_the_vacuum_eV": [-4.44, -3.79], "binding_within_the_cluster_lifted_off_and_frozen_eV": 4.47, "binding_of_that_frozen_cluster_to_the_slab_eV": 5.0, "distance_to_its_periodic_image_ang": 4.4, "atoms_from_its_middle_ang": ["In 0.66 -0.07 1.19", "In -0.60 2.57 -0.55", "In 1.79 -2.45 -0.39", "In -1.84 -0.04 -0.25"], "nearest_slab_atoms_ang": ["N 2.45 -2.73 -2.52", "N 0.08 1.71 -2.57", "N -2.58 0.20 -2.52", "Al -1.71 -1.42 -2.62", "Al -1.33 4.43 -2.50", "Al 0.81 -2.91 -3.38", "Al -1.54 1.46 -3.40", "Al 0.91 0.06 -2.41", "Al 1.21 2.94 -3.35"]}}, "states_in_HSE06+D3(BJ)": {"flat": {"moment_of_the_cell_muB": 0.0, "highest_filled_and_lowest_empty_level_on_the_mesh_from_the_vacuum_eV": [-4.3, -3.33]}, "heaped": {"moment_of_the_cell_muB": 0.0, "highest_filled_and_lowest_empty_level_on_the_mesh_from_the_vacuum_eV": [-4.45, -3.53]}, "clean slab": {"band_edges_from_the_vacuum_on_a_2x2_mesh_through_Gamma_eV": [-6.3, -2.43]}, "D3's_part_of_heaped_less_flat_which_can_jump_with_coordination_eV": 0.19}, "lone_adatom": {"binding_against_the_free_atom_eV": {"r²SCAN+rVV10": 2.19, "PBEsol": 2.05, "rev-vdW-DF2": 1.99, "HSE06+D3(BJ)": 2.23}, "in_r²SCAN+rVV10": {"each_atom's_nearest_in_the_slab_ang": ["N 2.32"], "heights_over_the_clean_slab's_highest_atom_but_H_ang": [2.11], "largest_move_of_a_slab_atom_but_H_ang": 0.24, "bader_charge_e": 0.25, "atoms'_Hirshfeld_moments_muB": [0.5], "moment_of_the_cell_muB": 1.0, "highest_filled_and_lowest_empty_level_on_the_mesh_from_the_vacuum_eV": [-4.27, -2.88]}}, "free_atom's_unpaired_electrons": {"r²SCAN+rVV10": 1.0, "PBEsol": 1.0, "rev-vdW-DF2": 1.0, "HSE06+D3(BJ)": 1.0}, "clean_slab_in_r²SCAN+rVV10": {"band_edges_from_the_vacuum_on_a_2x2_mesh_through_Gamma_eV": [-5.83, -2.68]}, "other_runs": "Those of the lone adatom, the clean slab and the other references are in this pair's record of two atoms, and each smaller cluster's in its own.", "notes_on_the_results": {"doubts": ["The program questioned the state or energy of the lone adatom in HSE06+D3(BJ) (dispersion_reference_change)."]}, "run_times": ["relaxations with a learned potential, and not DFT, 5 runs (100 atoms): 1 to 19 s each on one shared H100.", "search for a cluster's structures on the learned potential PET-MAD-S v1.6.0 (100 atoms): 414 s on 8 vCPUs (Intel Xeon).", "search for a cluster's structures on the learned potential PET-OMat-S v1.0.0 (100 atoms): 564 s on 8 vCPUs (AMD EPYC).", "r²SCAN+rVV10 points of a first look at a cluster, in the DFT code, 6 runs (100 atoms): 61 to 121 s each on 8 vCPUs (AMD EPYC, AMD EPYC 9755, Intel Xeon).", "r²SCAN+rVV10 points of a first look at a cluster (first steps chosen on PET-OMat-S v1.0.0, corrected to them), in the DFT code, 7 runs (100 atoms): 100 to 125 s each on 8 vCPUs (AMD EPYC, AMD EPYC 9755, Intel Xeon).", "r²SCAN+rVV10 points of a first look at a cluster (first steps chosen on PET-MAD-S v1.6.0, corrected to them), in the DFT code, 6 runs (100 atoms): 93 to 270 s each on 8 vCPUs (AMD EPYC 9755, Intel Xeon).", "r²SCAN+rVV10 points that relax a cluster (first steps chosen on PET-OMat-S v1.0.0, corrected to them), in the DFT code (100 atoms): 175 s on 8 vCPUs (Intel Xeon).", "r²SCAN+rVV10 points that relax a cluster (first steps chosen on PET-MAD-S v1.6.0, corrected to them), in the DFT code, 3 runs (100 atoms): 58 to 1,688 s each on 8 vCPUs (AMD EPYC 9755, Intel Xeon).", "r²SCAN+rVV10 points that relax a cluster, in the DFT code, 3 runs (100 atoms): 37 to 167 s each on 8 vCPUs (AMD EPYC, Intel Xeon).", "r²SCAN+rVV10 points that relax a cluster, with the search for lower states, in the DFT code, 2 runs (100 atoms): 204 to 237 s each on 16 vCPUs (AMD EPYC).", "PBEsol points that relax a cluster, with the search for lower states, in the DFT code, 2 runs (100 atoms): 123 to 160 s each on 16 vCPUs (Intel Xeon 6975P-C).", "rev-vdW-DF2 points that relax a cluster, with the search for lower states, in the DFT code, 2 runs (100 atoms): 181 to 260 s each on 16 vCPUs (AMD EPYC 9755, Intel Xeon).", "HSE06+D3(BJ) single point of a cluster on its slab, with the search for lower states, in the DFT code, 2 runs (100 atoms): 449 to 963 s each on 32 vCPUs (AMD EPYC, AMD EPYC 9755).", "r²SCAN+rVV10 single points of a cluster lifted off its slab, with the search for lower states, in the DFT code, 2 runs (4 atoms): 411 to 647 s each on 8 vCPUs (AMD EPYC 9755, Intel Xeon)."]}